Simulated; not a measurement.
{"film": "amorphous InGaZnO₄ (cooled at 3 K/ps)", "defect": "one F in place of an O", "series": "F atoms in place of O in amorphous InGaZnO₄ (cooled at 3 K/ps), from site to site", "method": "Plane-wave PAW DFT in our DFT code, at the one k-point (¼, ¼, ¼) and at the film's own fixed lattice. r²SCAN found the structures, with the middle of a smooth cutoff at 330 eV in the searches and then at 540 eV. HSE06, DD-PBE0 and HISS are single points at those structures, at 510 eV. DD-PBE0 has 1/ε∞ = 0.275 of exact exchange, by the film's calculated ε∞, and HISS is a double range-separated hybrid. An even number of electrons was relaxed without spin, and then tested for a lower magnetic state in r²SCAN, but not in the hybrids. \"HSE06, relaxed\" is no single point, but has each structure converged again in HSE06. At each charge DFT relaxed starting structures about the site. Where a first round of those gave a form of the wanted sort, with an even number of electrons, a learned potential proposed more. The lowest form of that sort was taken, which needn't be the lowest in the cell. Where hops were searched, it then settled, step by step, into any lower minimum that it reaches with its charge kept, either over less than 0.2 eV or, if that minimum is no hop away, by a way no higher than its lowest hop. The film wasn't annealed about it. At +1 it's the ion F⁻ at the chosen O's site, or within 2.5 Å of it. At −1, r²SCAN searched for a form that traps two further electrons on metals, of which one lies within 4.2 Å of that site or of the ion. Where there is none, or the level (+1/−1) lies over the conduction edge, it's a shallow donor as far as this search shows, and any such trap is at most metastable. Its starts had the ion at or beside its site, so that form and level are for an ion that has had no time to diffuse away. Parting into a neutral vacancy and a distant ion is often lower, and is estimated apart, where both were calculated. That adds the vacancy's formation energy to that of the added ion that is its cell's lowest in r²SCAN, with no interaction or barrier. Charge 0 wasn't searched, since all three traps of one electron that we tested gave it to the band in a larger cell. A hop moves the defect by over 1.5 Å, or changes which anions are bonded to each other. It keeps its charge all the way, and in r²SCAN has a barrier back of at least 0.15 eV. Ways on which the charge leaves for a band weren't aimed at, and don't count. A move of under 2.5 Å counts only if the ion both loses a metal and gains one. Changing places with an O was hardly searched. A hop may only cross the void that it's in, and leaving that can take several times as much, so the lowest doesn't show how mobile it is. Its hops were aimed at places between the film's atoms. Most leave its own site vacant, though an O may move in. Those by way of a second vacancy, which may be far lower, weren't searched. A hop's barrier is r²SCAN's highest saddle over the start, with no zero-point energy or correction for images. Where it has several, those within 0.1 eV of that one were tested too, and some lower ones, as where its prefactor is large. Its rate adds the waiting time over any of them that lengthens the wait by a quarter or more in some method. An untested one may still be the slowest. A rate is along that one way, and counts no time in any minimum but the start. A hop's end may fall further. A single hop may be undone, so these aren't the activation energies of diffusion. Climbing-image nudged elastic bands (NEBs) ran towards the likeliest neighbouring minima. A saddle was sought at each hump, and any that converged was relaxed down both sides, until saddles, or NEBs with no hump, joined the two ends, or a few rounds had run. The lowest hops found are given, with each sort of end in turn. Rates are from harmonic transition-state theory with quantum modes and no thermal expansion, times Skodje and Truhlar's tunnelling factor for a parabolic barrier. A prefactor is one saddle's rate divided by exp(−barrier/kT), so it includes the zero-point energy, which the barrier leaves out. Every method's rate has r²SCAN's prefactor, in which any other mode within 15 cm⁻¹ of zero counts as 15. The modes are the whole cell's, at the lower cutoff. Structures and charges are r²SCAN's. A way that was still unjoined after a few rounds of NEBs was dropped, unless those put it under every joined hop, in which case more were run. In, Ga and Zn count as bonded to O, F or N within 2.65, 2.35 and 2.5 Å, and to Cl within 0.35 more. Two anions are bonded within 2.1 Å, or 2.3 with Cl. A metal's count of O leaves out an added O₂. Its bond to O is broken or made if it passes that length by 0.15 Å on both sides.", "film's_making": "The film is modelled by 8 cubic, periodic and stoichiometric cells of 168 atoms, with no surface and no hydrogen of their own. A learned potential cooled each from a melt, at 3 K/ps from 1,900 to 700 K, at no pressure. r²SCAN relaxed the cells to zero pressure, though a cube keeps a shear stress of about 1 GPa, and aged them: it put a vacancy (neutral, and +2) or a proton at each O, or a hydride beside each metal atom, relaxed, undid that and relaxed again, and kept any form that was over 0.04 eV lower with no O–O or metal–metal bond. A wider search can still find lower ones. A sputtered or ALD film isn't made so, and its structure may differ.", "known_errors": "At 14 sites of seven such defects in two compositions, r²SCAN's search was repeated with about twice the starts and paths. Two, of F and Cl in an O's place, found lower starts and hadn't ended. Of the others' 14 lowest barriers, eight stayed within 0.05 eV, and six fell, by 3 to 23%, so a lower hop is often missed. Converged again in cells four times as large, in r²SCAN at the lower cutoff, 13 barriers moved by 0.06 eV (root mean square; 4% of their mean), and one of them by about 20%. Another, which moves 26 atoms, didn't converge there. At the same structures, 94 r²SCAN barriers, none of them O₂'s, differed in VASP by 0.05 eV (root mean square; 4% of their mean), and the oxide ion's by 9%. Against the RPA at the same structures, 131 barriers of F, Cl, N₂ and the oxide ion differed by 8% in r²SCAN, 4% in HSE06, 5% in DD-PBE0 and 14% in HISS (root mean squares, over their mean of 1.3 eV). These defects' prefactors weren't tested, and nor was the harmonic approximation.", "lab_check": "We know of no measured barrier or rate that is surely this defect's, so these values are unchecked.", "cell": {"atoms": "In24 Ga24 Zn24 O96", "side_Å": 12.88, "film's_density_g/cm³": 5.88}, "site": "cell 5, site 112 (In2GaZn), an O that was chosen at random, apart from its cell's others", "charges": [{"charge": "+1", "start": {"it_is": "a fluoride ion", "its_anions": [{"atom": "F", "its_metals_(and_how_many_O_each_has)": "Ga at 2.10 Å (5 O), Zn at 2.17 Å (4 O), In at 2.19 Å (5 O)", "Bader_charge_e": -0.8}]}, "search": "36 relaxations at neighbouring places, 33 NEBs and 37 saddles, some of which may be the same", "hops": [{"hop": "F moves to another place", "its_move_Å": 1.71, "its_metals": {"kept": "In", "lost": "GaZn", "gained": "Ga"}, "from_its_site_at_the_start_and_the_end_Å": [0.4, 2.1], "an_O_ends_within_1_Å_of_where_it_was": false, "saddles_on_the_way": 1, "film's_change": {"furthest_move": "F by 1.71 Å", "move_over_0.5_Å": "1 F, 4 O and 2 Zn", "bonds_broken": "1 Ga–O and 2 Zn–O", "bonds_made": "1 In–O, 2 Ga–O and 2 Zn–O"}, "saddle": {"its_unstable_mode_moves_most": "F", "its_anions": [{"atom": "F", "its_metals_(and_how_many_O_each_has)": "In at 2.11 Å (5 O), Ga at 2.27 Å (4 O)", "Bader_charge_e": -0.8}], "atoms_within_3.5_Å_of_the_moving_F_xyz": "F 0.00 0.00 0.00; In -1.17 1.34 1.13; Ga -0.40 -2.16 -0.59; O 1.46 -1.89 -0.86; Zn 2.40 -0.69 0.47; O -2.17 -1.68 -0.27; O 1.43 -1.21 2.08; O 0.40 0.53 -2.73; Ga 1.71 -0.72 -2.29; O 2.65 0.58 -1.24; O -2.66 1.52 -0.36; O -2.10 -0.20 2.31; Ga 1.27 2.12 -1.92; O -0.55 3.25 0.54; O 0.13 1.63 2.97", "imaginary_wavenumber_cm⁻¹": 78}, "end": {"it_is": "a fluoride ion", "its_anions": [{"atom": "F", "its_metals_(and_how_many_O_each_has)": "Ga at 1.90 Å (4 O), In at 2.13 Å (5 O)", "Bader_charge_e": -0.79}]}, "end_over_the_start_eV": {"r²SCAN": 0.03, "HSE06": 0.08, "DD-PBE0": 0.08, "HISS": 0.09, "HSE06, relaxed": 0.09}, "barrier_eV": {"r²SCAN": 0.62, "HSE06": 0.71, "DD-PBE0": 0.73, "HISS": 0.82, "HSE06, relaxed": 0.72}, "barrier's_range_across_methods": {"eV": 0.2, "percent_of_their_mean": 28}, "zero-point_change_eV": -0.04, "rates": {"100 °C": {"prefactor_THz": 270.0, "log10_of_the_rate_per_second": {"r²SCAN": 6.1, "HSE06": 4.8, "DD-PBE0": 4.6, "HISS": 3.4, "HSE06, relaxed": 4.7}, "range_in_decades": 2.8}, "250 °C": {"prefactor_THz": 240.0, "log10_of_the_rate_per_second": {"r²SCAN": 8.4, "HSE06": 7.5, "DD-PBE0": 7.3, "HISS": 6.5, "HSE06, relaxed": 7.4}, "range_in_decades": 2.0}, "400 °C": {"prefactor_THz": 230.0, "log10_of_the_rate_per_second": {"r²SCAN": 9.7, "HSE06": 9.0, "DD-PBE0": 8.9, "HISS": 8.2, "HSE06, relaxed": 9.0}, "range_in_decades": 1.5}}}], "barriers_of_the_other_hops_that_were_found,_in_r²SCAN_at_the_lower_cutoff_eV": [0.9, 1.8, 3.73], "notes": ["While its hops were searched, it settled 0.22 eV under the first search's lowest form, in r²SCAN, and they start from there.", "r²SCAN's search also met a minimum 0.54 eV under the start, with the defect 2.9 Å away and 7 of the atoms moved by over 0.5 Å."]}], "note_on_the_runs": "A run of rough relaxations has up to four, with the time of all and the steps of the longest.", "run_times": ["rough r²SCAN relaxations of a search, in our DFT code, 10 runs (168 atoms): 483 to 1,617 s each on 4 vCPUs (AMD EPYC, Intel Xeon).", "rough r²SCAN bands, with their saddles and descents, in our DFT code, 33 runs (168 atoms): 340 to 9,034 s each on 4 vCPUs (AMD EPYC, Intel Xeon).", "r²SCAN saddle search and single point, in our DFT code (168 atoms): 279 s on 8 vCPUs (Intel Xeon).", "single points in HSE06, DD-PBE0, HISS, with the search for lower states, in our DFT code, 2 runs (168 atoms): 43 s each on one H100.", "HSE06 saddle search and single point, in our DFT code (168 atoms): 33 s on one H100.", "r²SCAN relaxation and single point, in our DFT code (168 atoms): 230 s on 8 vCPUs (Intel Xeon).", "HSE06 relaxation and single point, in our DFT code (168 atoms): 23 s on one H100.", "the whole cell's rough r²SCAN force constants, by finite differences, in our DFT code, 2 runs (168 atoms): 211 to 223 s each on one H100."]}